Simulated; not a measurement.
{"formula": "Mg9Ge5", "space_group": "R-3", "property": "band gap", "method": {"name": "HSE06, without phonons or spin–orbit coupling, but for the values that name the coupling", "program": "dft", "known_error": "In our tests on 27 semiconductors to which it gave under 1 eV, HSE06 missed the measured gap by 0.2 eV on average."}, "notes": ["Coordinates of k are in the reciprocal axes of the conventional cell."], "structure": {"cell": {"a": 12.447, "c": 12.516}, "sites": [["Mg", "18f", 0.0755, 0.224, 0.252], ["Mg", "18f", 0.0731, 0.2357, 0.5815], ["Mg", "18f", 0.0762, 0.2349, 0.9161], ["Ge", "6c", 0, 0, 0.1429], ["Ge", "6c", 0, 0, 0.3608], ["Ge", "18f", 0.0012, 0.3373, 0.7498]], "relaxed_in": "r²SCAN", "starting_structure": "a guess, made by putting other elements into another crystal's structure, and relaxing or resizing it with learned potentials"}, "values": {"band_gap_eV": 0.36, "gap_type": "indirect", "valence_top_at": "Γ", "conduction_bottom_at": "zone-boundary point k = (0.5, 0.5, 0)", "least_direct_gap_eV": 0.7, "least_direct_gap_at": "zone-boundary point k = (0.5, 0.5, 0)", "band_gap_with_spin_orbit_eV": 0.35}, "ground_state": {"method": "r²SCAN", "program": "dft", "energy_above_hull_meV_per_atom": 68, "band_gap_eV": 0.32, "magnetic_order": "none"}, "notes_on_the_results": {"notes": ["The gap with spin–orbit coupling is HSE06's, less the 0.01 eV that the coupling takes from the gap in r²SCAN on this structure."]}, "run_times": {"this_property": ["HSE06 single point with band energies (28 atoms, 54 k-points, bands at 3 k-points): 72 s on 32 vCPUs (AMD EPYC).", "r²SCAN+SOC single point with band energies (28 atoms, 54 k-points, with a search for the band edges over many further k-points): 59 s on 16 vCPUs (Intel Xeon).", "Together these used 54 vCPU-minutes.", "Of these, the runs added for a study of the band edges with spin–orbit coupling (methods run: r²SCAN+SOC) used 16 vCPU-minutes.", "A calculation may also rest on runs that weren't added for it."]}}